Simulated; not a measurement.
{"property": "nucleation of a metal on a surface: a small cluster, flat against heaped", "metal": "Ta", "atoms": 3, "substrate": "Mo(110)", "series": ["Ta clusters on Mo(110), by the number of atoms", "Clusters of 3 atoms on Mo(110), by the metal", "Clusters of 3 Ta atoms, by the substrate"], "slab": "The slab was cut from the bulk crystal, and its lowest 48 atoms are held. Its cell has 96 atoms.", "method": "Plane-wave PAW DFT, with a dipole correction, a 3×3 k-mesh and 0.15 eV of Gaussian smearing, from which the energies are extrapolated to none. r²SCAN+rVV10 (cutoff 450 eV) chose the structures. RPBE (420 eV) and PBEsol (420 eV) relaxed those again wherever they give a value, with no wider search. Each of these has its own lattice constant. In the DFT code each final energy had a search for lower electronic states with collinear spins, which doesn't try every magnetic order. There is no spin–orbit, zero-point or thermal term, and no vibrations were calculated. The free atom is in each method's lowest state, which needn't be the real atom's.", "search": "The learned potentials PET-MAD-S v1.6.0 and PET-OMat-S v1.0.0 (with D3) relaxed 200 random, grown and altered starts, and any that split or came within 4.3 Å of its periodic image was dropped. r²SCAN+rVV10 at 450 eV on a 2×2 k-mesh shifted off Γ began to relax 3 of their low structures, and went on with 1, of which 1 had the full settings. A potential also chose some of the relaxations' steps, but every structure here ends on DFT's own forces (at most 0.06 eV/Å, or 0.08 in the other relaxed methods).", "definitions": "A cluster is heaped if an atom sits on top of others, or stands over 1.2 Å above one and clearly further from the slab, so an upright one counts. Any other is called flat, and can be tilted, puckered or even three-dimensional. Either may be a saddle. One under which a bond of the slab has parted counts apart, as reacted. Reactions, alloying and defects weren't searched for. But for their difference, the energies are of the lower of flat and heaped, and a positive binding is a gain.", "known_errors": "This method missed our own marks against measurements. In r²SCAN+rVV10, dimers' binding on metals had a median error of 47% (0.09 eV; always guessing the measured median gives 34%), too strong in 6 of 14, with the right sign in 10 of 11 changes over 0.1 eV. Lone atoms' binding, nearly all on metals, had a median error of 26% (0.53 eV; always guessing the measured median gives 15%), too strong in 21 of 26, with the right sign in 48 of 62 changes over 0.1 eV. Whether the flat cluster of six is the lower gave the observed wetting in 50 of 59 pairs, and wrongly said 'wets' in 9 and 'does not wet' in 0, while guessing that metals alone are wetted gets 50. No nitride, silica or passivated face was among these. A search of twice the effort from another seed, on 25 random pairs of this sort, ended over 0.1 eV lower for 8 of 129 structures and as much higher for 1 (by at most 1.2 eV, or 11% of that one's binding against free atoms). It found 6 forms that the first hadn't, and missed 3. With a denser mesh (and a metal one layer thicker) or a wider sheet, the binding per atom of 12 clusters of four against free atoms moved by at most 0.09 eV (2%). Heaped less flat moved by at most 0.11 eV (10% of its mean size), but for one case whose new search missed the lowest heap, by 2.0 eV.", "energies_eV": {"binding per atom, against lone adatoms": {"r²SCAN+rVV10": 0.5, "RPBE": 0.44, "PBEsol": 0.52}, "binding of the last atom, against a lone adatom": {"r²SCAN+rVV10": 0.93, "RPBE": 0.79, "PBEsol": 0.92}, "energy per atom over the bulk metal": {"r²SCAN+rVV10": 0.73, "RPBE": 0.62, "PBEsol": 0.7}, "binding per atom, against free atoms": {"r²SCAN+rVV10": 7.58, "RPBE": 6.85, "PBEsol": 8.23}}, "agreement_on_the_sign": {"binding per atom, against lone adatoms": "all 3 methods agree"}, "forms_not_found": {"heaped": "The potentials' search gave no heaped structure, so DFT tried none."}, "structures_in_r²SCAN+rVV10": {"surface_cell_ang": [[10.89, -7.7], [7.26, 10.27]], "flat": {"shape": "planar", "raised_atoms": 0, "distances_between_neighbours_ang": [2.73, 2.73, 2.89], "each_atom's_nearest_in_the_slab_ang": ["Mo 2.50, Mo 2.63", "Mo 2.54, Mo 2.54", "Mo 2.51, Mo 2.63"], "heights_over_the_clean_slab's_highest_atom_but_H_ang": [2.02, 2.09, 2.02], "largest_move_of_a_slab_atom_but_H_ang": 0.1, "bader_charge_e": 0.54, "atoms'_Hirshfeld_moments_muB": [0.0, 0.0, 0.0], "moment_of_the_cell_muB": 0.0, "work_function_eV": 4.05, "binding_within_the_cluster_lifted_off_and_frozen_eV": 7.58, "binding_of_that_frozen_cluster_to_the_slab_eV": 15.16, "distance_to_its_periodic_image_ang": 9.7, "atoms_from_its_middle_ang": ["Ta 1.47 0.74 -0.02", "Ta -1.26 0.89 0.05", "Ta -0.21 -1.63 -0.02"], "nearest_slab_atoms_ang": ["Mo 0.56 -0.40 -2.07", "Mo -2.18 -0.39 -1.95", "Mo -0.36 2.18 -1.95", "Mo -1.28 -2.95 -2.02", "Mo 2.36 2.20 -2.02", "Mo 3.30 -0.38 -1.97", "Mo 1.46 -2.98 -1.97", "Mo -3.13 2.21 -1.99"]}}, "lone_adatom": {"binding_against_the_free_atom_eV": {"r²SCAN+rVV10": 7.08, "RPBE": 6.41, "PBEsol": 7.71}, "in_r²SCAN+rVV10": {"each_atom's_nearest_in_the_slab_ang": ["Mo 2.48, Mo 2.48, Mo 2.81, Mo 2.81"], "heights_over_the_clean_slab's_highest_atom_but_H_ang": [1.88], "largest_move_of_a_slab_atom_but_H_ang": 0.12, "bader_charge_e": 0.25, "atoms'_Hirshfeld_moments_muB": [0.0], "moment_of_the_cell_muB": 0.0, "work_function_eV": 4.4}}, "free_atom's_unpaired_electrons": {"r²SCAN+rVV10": 3.0, "RPBE": 3.0, "PBEsol": 3.0}, "bulk_metal_cohesive_energy_eV": {"r²SCAN+rVV10": 8.31, "RPBE": 7.48, "PBEsol": 8.93}, "clean_slab_in_r²SCAN+rVV10": {"work_function_eV": 4.75}, "other_runs": "Those of the lone adatom, the clean slab and the other references are in this pair's record of two atoms, and each smaller cluster's in its own.", "run_times": ["search for a cluster's structures on the learned potential PET-MAD-S v1.6.0 (99 atoms): 431 s on 8 vCPUs (AMD EPYC).", "search for a cluster's structures on the learned potential PET-OMat-S v1.0.0 (99 atoms): 339 s on 8 vCPUs (AMD EPYC).", "r²SCAN+rVV10 points of a first look at a cluster (first steps chosen on PET-MAD-S v1.6.0, corrected to them), in the DFT code, 2 runs (99 atoms): 249 to 723 s each on 8 vCPUs (AMD EPYC, Intel Xeon).", "r²SCAN+rVV10 points of a first look at a cluster (first steps chosen on PET-OMat-S v1.0.0, corrected to them), in the DFT code (99 atoms): 234 s on 8 vCPUs (AMD EPYC).", "r²SCAN+rVV10 points that relax a cluster, with the search for lower states (first steps chosen on PET-OMat-S v1.0.0, corrected to them), in the DFT code (99 atoms): 1,305 s on 32 vCPUs (AMD EPYC 9755).", "RPBE points that relax a cluster, with the search for lower states (first steps chosen on PET-OMat-S v1.0.0, corrected to them), in the DFT code (99 atoms): 1,240 s on 32 vCPUs (Intel Xeon).", "PBEsol points that relax a cluster, with the search for lower states (first steps chosen on PET-OMat-S v1.0.0, corrected to them), in the DFT code (99 atoms): 568 s on 32 vCPUs (AMD EPYC 9755).", "r²SCAN+rVV10 single points of a cluster lifted off its slab, with the search for lower states, in the DFT code (3 atoms): 156 s on 8 vCPUs (AMD EPYC 9755)."]}